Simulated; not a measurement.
{"series": "Pairs of N on a site of O with a defect on a site of Hf in monoclinic HfO2, at the charge -2", "what_changes": "the partner", "about": "These values are gathered from the members' own records, and the series may have further members that aren't given here. A pair of members is compared in the methods that have both. The methods disagree on it if two put it in opposite orders, each by more than any stated margin, and it's otherwise too close to tell if one is within that margin. Signs are counted likewise. A percentage is null where the mean size is within the margin. Agreement between methods doesn't show that they're right.", "quantities": [{"quantity": "the relaxation volume with the Fermi level tied to the valence band's edge, in Å³", "methods_and_checks": ["Plane-wave PAW DFT, from supercells' stresses, with each method on its own lattice. Against measurements, and as a share of their mean size, HSE06 missed the volumes of 12 dopants in Si, Ge, GaAs and diamond by 20% on average, the pressure shifts of 16 levels in Si, Ge, GaAs and InP by 19%, and the traceless dipoles of 6 defects in Si and diamond by 26%, with every clear sign right. Most of those levels' shifts are largely the band's own. No other host was checked, and so no oxide or nitride."], "members": [{"member": "Al on a site of Hf", "note": "In the search this pair lay above its separated parts at every Fermi level, so it isn't bound, and would last only while they can't move.", "HSE06": -1.0, "DD-r²SCAN": 1.4, "r²SCAN": 0.8}, {"member": "Nb on a site of Hf", "note": "In the search this pair lay above its separated parts at every Fermi level, so it isn't bound, and would last only while they can't move.", "HSE06": 5.0, "DD-r²SCAN": 8.0, "r²SCAN": 7.0}, {"member": "Sc on a site of Hf", "note": "In the search this pair lay above its separated parts at every Fermi level, so it isn't bound, and would last only while they can't move.", "HSE06": 3.8, "DD-r²SCAN": 6.0, "r²SCAN": 5.5}], "agreement": {"margin": 0.7, "all methods": {"on_each_member's_sign": {"agree": 2, "disagree": 1}, "on_each_pair's_order": {"agree": 3, "disagree": 0}}, "DD-r²SCAN against HSE06": {"on_each_member's_sign": {"agree": 2, "disagree": 1}, "on_each_pair's_order": {"agree": 3, "disagree": 0}, "mean_difference": 2.53, "mean_absolute_difference_as_percent_of_the_mean_size": 77.6, "mean_absolute_difference_in_changes_between_members_as_percent_of_their_mean_size": 13.3}, "r²SCAN against HSE06": {"on_each_member's_sign": {"agree": 2, "disagree": 1}, "on_each_pair's_order": {"agree": 3, "disagree": 0}, "mean_difference": 1.83, "mean_absolute_difference_as_percent_of_the_mean_size": 56.1, "mean_absolute_difference_in_changes_between_members_as_percent_of_their_mean_size": 5.0}}}]}